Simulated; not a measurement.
{"film": "amorphous In–Ga oxide (In:Ga = 1:5)", "defect": "an added N₂ molecule", "series": "N₂ molecules in amorphous In–Ga oxide (In:Ga = 1:5), from site to site", "method": "Plane-wave PAW DFT in our DFT code, at the one k-point (¼, ¼, ¼) and at the film's own fixed lattice. r²SCAN found the structures, with the middle of a smooth cutoff at 330 eV in the searches and then at 540 eV. HSE06, DD-PBE0 and HISS are single points at those structures, at 510 eV. DD-PBE0 has 1/ε∞ = 0.298 of exact exchange, by the film's calculated ε∞, and HISS is a double range-separated hybrid. An even number of electrons was relaxed without spin, and then tested for a lower magnetic state in r²SCAN, but not in the hybrids. \"HSE06, relaxed\" is no single point, but has each structure converged again in HSE06. At each charge DFT relaxed starting structures about the site. Where a first round of those gave a form of the wanted sort, with an even number of electrons, a learned potential proposed more. The lowest form of that sort was taken, which needn't be the lowest in the cell. Where hops were searched, it then settled, step by step, into any lower minimum that it reaches with its charge kept, either over less than 0.2 eV or, if that minimum is no hop away, by a way no higher than its lowest hop. The film wasn't annealed about it. Only whole, neutral N₂ was searched. The first starts lay within about 3.5 Å of the chosen O, and were followed wherever they relaxed to. No dispersion correction was added, which would lower a molecule's energy in the film. Its turning and rattling are treated as harmonic vibrations, which is crude in a wide void. A formation energy counts from the free molecule at rest. The edges are from a 2×2×2 mesh through Γ. Electrons that spread over more than a quarter of the atoms are the band's, and give no value. Atoms' charges and spins, lengths and harmonic wavenumbers are r²SCAN's, the last with all but the defect's own atoms held. A free energy adds the ideal gases, those atoms' modes and an O₂'s spin states, less the chosen O's three modes for each O of the film that those atoms include or replace, and no other change in the film's vibrations or edges. To see whether the glass itself had relaxed, each of r²SCAN's forms was undone and relaxed, which can miss a gain. A form one hop away wasn't, and may include one. It's the end of a hop that was recorded, and others may end lower. In, Ga and Zn count as bonded to O, F or N within 2.65, 2.35 and 2.5 Å, and to Cl within 0.35 more. Two anions are bonded within 2.1 Å, or 2.3 with Cl. A metal's count of O leaves out an added O₂. Its bond to O is broken or made if it passes that length by 0.15 Å on both sides. Coordinates are in Å from the middle of the defect's anions, or from the O that has most of a lone hole, as are a form's distances to the chosen site and to other forms. The film's change leaves out any atom that is added or taken out, with its bonds.", "film's_making": "The film is modelled by 8 cubic, periodic and stoichiometric cells of 180 atoms, with no surface and no hydrogen of their own. A learned potential cooled each from a melt, at 10 K/ps from 1,900 to 700 K, at no pressure. r²SCAN relaxed the cells to zero pressure, though a cube keeps a shear stress of about 1 GPa, and aged them: it put a vacancy (neutral, and +2) or a proton at each O, or a hydride beside each metal atom, relaxed, undid that and relaxed again, and kept any form that was over 0.04 eV lower with no O–O or metal–metal bond. A wider search can still find lower ones. A sputtered or ALD film isn't made so, and its structure may differ.", "known_errors": "At 30 sites of ten such defects in three compositions, r²SCAN's search was repeated with up to twice the starts and other random shakes. Of their 55 forms, 51 kept their energy within 0.05 eV. The other four differed by 0.3 to 0.5 eV (20 to 35% of r²SCAN's mean gap), two each way, so a search can miss a lower form. In cells four times as large, relaxed again in r²SCAN at the lower cutoff and with no new search, 55 formation energies moved by 0.13 eV, and 39 levels by 0.12 (root mean squares; both about 9% of that gap). Those of charged added O, of two holes and of two trapped electrons moved by up to 0.5. At the same structures, 16 r²SCAN levels differed in VASP by 0.04 eV, and 47 formation energies by 0.08 (root mean squares; 3 and 6% of that gap).", "lab_check": "No energy or level of this defect in an amorphous film was compared with a measurement, so those and their trends with composition are unchecked.", "cell": {"atoms": "In12 Ga60 O108", "side_Å": 12.96, "film's_density_g/cm³": 5.5}, "site": "cell 5, site 79, an O that was chosen beside its cell's widest void", "cell's_gap_eV": {"r²SCAN": 2.15, "HSE06": 3.26, "DD-PBE0": 4.45, "HISS": 4.27, "HSE06, relaxed": 3.32}, "charges": [{"charge": "0", "starting_structures": "27", "it_is": "an N₂ molecule", "bonds": ["N–N at 1.097 Å"], "its_anions": [{"atom": "N", "its_metals_(and_how_many_O_each_has)": "none", "Bader_charge_e": -0.08}, {"atom": "N", "its_metals_(and_how_many_O_each_has)": "none", "Bader_charge_e": -0.05}], "from_the_chosen_site_Å": 2.44, "film's_change": {"furthest_move": "Ga by 0.54 Å", "move_over_0.5_Å": "1 Ga", "bonds_made": "1 Ga–O"}, "atoms_within_3.5_Å_xyz": "N -0.35 -0.42 -0.01; N 0.35 0.42 0.01; O -2.43 0.62 0.71; O -0.63 2.05 -1.64; O 1.51 0.06 2.28; Ga -0.18 0.46 -2.81; In 1.20 -1.95 1.74; Ga 2.48 1.06 1.13; O 2.92 0.14 -0.42; O 0.26 -2.96 -0.04; O 0.84 -1.14 -2.62; O -1.77 -0.54 -2.43; Ga -1.69 1.23 2.37; In -2.97 -0.91 -0.77; O -0.92 2.69 1.60; In -1.98 2.69 -0.26; Ga 0.43 -2.80 -1.85; O -0.82 -0.03 3.35", "its_own_atoms'_wavenumbers_cm⁻¹": [2348, 346, 287, 214, 185, 148], "formation_energy_eV": {"r²SCAN": 1.54, "HSE06": 1.94, "DD-PBE0": 1.88, "HISS": 1.81, "HSE06, relaxed": 1.93}, "to_add_for_a_free_energy_eV": {"against": "1 bar of N₂", "100 °C": 0.63}}], "note_on_the_runs": "A run of rough relaxations has up to four, with the time of all and the steps of the longest.", "run_times": ["rough r²SCAN relaxations of a search, in our DFT code, 8 runs (180 to 182 atoms): 109 to 1,705 s each on 4 vCPUs (AMD EPYC, Intel Xeon).", "relaxations with a learned potential, and not DFT (182 atoms): 8 s on one shared H100.", "r²SCAN relaxation and single point, in our DFT code, 3 runs (180 to 182 atoms): 201 to 224 s each on 8 vCPUs (AMD EPYC).", "single points in HSE06, DD-PBE0, HISS, with the search for lower states, in our DFT code, 2 runs (180 to 182 atoms): 40 to 42 s each on one H100.", "HSE06 relaxation and single point, in our DFT code, 2 runs (180 to 182 atoms): 22 to 31 s each on one H100.", "r²SCAN force constants by finite differences, in our DFT code, 2 runs (180 to 182 atoms): 555 to 665 s each on 8 vCPUs (Intel Xeon).", "the molecule N₂ in each method, with its modes, in our DFT code (2 atoms): 297 s on 8 vCPUs (AMD EPYC).", "rough r²SCAN relaxations of a search, in our DFT code (180 atoms): 43 s on 8 vCPUs (AMD EPYC).", "single points in r²SCAN, HSE06, DD-PBE0, HISS, with the search for lower states, in our DFT code (180 atoms): 133 s on one H100.", "single points in HSE06, with the search for lower states, in our DFT code (180 atoms): 40 s on one H100."]}